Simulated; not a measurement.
{"series": "Ordered monolayers: R = octadecyl; bare anatase TiO₂(101); 5.17 molecules per nm²", "what_changes": "the head", "about": "These values are gathered from the members' own records, and the series may have further members that aren't given here. A pair of members is compared in the methods that have both. The methods disagree on it if two put it in opposite orders, each by more than any stated margin, and it's otherwise too close to tell if one is within that margin. Signs are counted likewise. A percentage is null where the mean size is within the margin. Agreement between methods doesn't show that they're right.", "quantities": [{"quantity": "the energy of the equation, per molecule, in eV", "methods_and_checks": ["Plane-wave PAW DFT in VASP 6.6.1, at 0 K with no vibrations. rev-vdW-DF2 relaxed the structures, and r²SCAN+rVV10, optB88-vdW and BEEF-vdW are single points on those. These calculations missed our marks against measured monolayers, as their changes of work function are off by 69 to 87%, mostly too negative, and their energies are unchecked. A second, harder search of 55 random layers found a packing over 0.1 eV lower for 3 of them, by up to 0.3 eV (16%). It moved their changes of work function, which depend strongly on the packing, by about 0.14 eV (12%) on average, and by up to 1.6 eV."], "members": [{"member": "R–COOH → RCOO* + H*", "rev-vdW-DF2": -2.66, "r²SCAN+rVV10": -2.79, "optB88-vdW": -3.4, "BEEF-vdW": -2.01}, {"member": "R–NH₂ → RNH₂*", "rev-vdW-DF2": -2.53, "r²SCAN+rVV10": -2.65, "optB88-vdW": -3.24, "BEEF-vdW": -1.91}, {"member": "R–OH → RO* + H*", "note": "Protons moved as it relaxed. In each cell the molecules have given 1 to the face, where by the equation they give 2. The values are of the relaxed structure.", "rev-vdW-DF2": -2.43, "r²SCAN+rVV10": -2.57, "optB88-vdW": -3.14, "BEEF-vdW": -1.74}, {"member": "R–PO(OH)₂ → RPO₃H* + H*", "note": "Protons moved as it relaxed. In each cell the molecules have given 1 to the face, where by the equation they give 2. The values are of the relaxed structure.", "rev-vdW-DF2": -3.35, "r²SCAN+rVV10": -3.57, "optB88-vdW": -4.13, "BEEF-vdW": -2.36}, {"member": "R–SH → RS* + H*", "note": "Not every molecule has a bond to the face, going by distances. Protons moved as it relaxed. In each cell the molecules have given none to the face, where by the equation they give 2. The values are of the relaxed structure.", "rev-vdW-DF2": -2.15, "r²SCAN+rVV10": -2.22, "optB88-vdW": -2.86, "BEEF-vdW": -1.6}, {"member": "R–SO₃H → RSO₃* + H*", "rev-vdW-DF2": -2.9, "r²SCAN+rVV10": -3.11, "optB88-vdW": -3.69, "BEEF-vdW": -2.08}], "agreement": {"margin": 0.1, "all methods": {"on_each_member's_sign": {"agree": 6, "disagree": 0}, "on_each_pair's_order": {"agree": 12, "disagree": 0, "too_close_to_tell": 3}}, "r²SCAN+rVV10 against rev-vdW-DF2": {"on_each_member's_sign": {"agree": 6, "disagree": 0}, "on_each_pair's_order": {"agree": 14, "disagree": 0, "too_close_to_tell": 1}, "mean_difference": -0.148, "mean_absolute_difference_as_percent_of_the_mean_size": 5.6, "mean_absolute_difference_in_changes_between_members_as_percent_of_their_mean_size": 13.7}, "optB88-vdW against rev-vdW-DF2": {"on_each_member's_sign": {"agree": 6, "disagree": 0}, "on_each_pair's_order": {"agree": 14, "disagree": 0, "too_close_to_tell": 1}, "mean_difference": -0.74, "mean_absolute_difference_as_percent_of_the_mean_size": 27.7, "mean_absolute_difference_in_changes_between_members_as_percent_of_their_mean_size": 8.5}, "BEEF-vdW against rev-vdW-DF2": {"on_each_member's_sign": {"agree": 6, "disagree": 0}, "on_each_pair's_order": {"agree": 12, "disagree": 0, "too_close_to_tell": 3}, "mean_difference": 0.72, "mean_absolute_difference_as_percent_of_the_mean_size": 27.0, "mean_absolute_difference_in_changes_between_members_as_percent_of_their_mean_size": 37.7}}}, {"quantity": "the change of work function, in eV", "methods_and_checks": ["Plane-wave PAW DFT in VASP 6.6.1, at 0 K with no vibrations. rev-vdW-DF2 relaxed the structures, and r²SCAN+rVV10, optB88-vdW and BEEF-vdW are single points on those. These calculations missed our marks against measured monolayers, as their changes of work function are off by 69 to 87%, mostly too negative, and their energies are unchecked. A second, harder search of 55 random layers found a packing over 0.1 eV lower for 3 of them, by up to 0.3 eV (16%). It moved their changes of work function, which depend strongly on the packing, by about 0.14 eV (12%) on average, and by up to 1.6 eV."], "members": [{"member": "R–COOH → RCOO* + H*", "rev-vdW-DF2": -0.98, "r²SCAN+rVV10": -0.92, "optB88-vdW": -0.97, "BEEF-vdW": -0.87}, {"member": "R–NH₂ → RNH₂*", "rev-vdW-DF2": -2.89, "r²SCAN+rVV10": -2.92, "optB88-vdW": -2.9, "BEEF-vdW": -2.87}, {"member": "R–OH → RO* + H*", "note": "Protons moved as it relaxed. In each cell the molecules have given 1 to the face, where by the equation they give 2. The values are of the relaxed structure.", "rev-vdW-DF2": -1.77, "r²SCAN+rVV10": -1.74, "optB88-vdW": -1.77, "BEEF-vdW": -1.7}, {"member": "R–PO(OH)₂ → RPO₃H* + H*", "note": "Protons moved as it relaxed. In each cell the molecules have given 1 to the face, where by the equation they give 2. The values are of the relaxed structure.", "rev-vdW-DF2": -1.45, "r²SCAN+rVV10": -1.42, "optB88-vdW": -1.45, "BEEF-vdW": -1.4}, {"member": "R–SH → RS* + H*", "note": "Not every molecule has a bond to the face, going by distances. Protons moved as it relaxed. In each cell the molecules have given none to the face, where by the equation they give 2. The values are of the relaxed structure.", "rev-vdW-DF2": -1.41, "r²SCAN+rVV10": -1.43, "optB88-vdW": -1.42, "BEEF-vdW": -1.41}, {"member": "R–SO₃H → RSO₃* + H*", "rev-vdW-DF2": -0.88, "r²SCAN+rVV10": -0.79, "optB88-vdW": -0.88, "BEEF-vdW": -0.79}], "agreement": {"margin": 0.3, "all methods": {"on_each_member's_sign": {"agree": 6, "disagree": 0}, "on_each_pair's_order": {"agree": 11, "disagree": 0, "too_close_to_tell": 4}}, "r²SCAN+rVV10 against rev-vdW-DF2": {"on_each_member's_sign": {"agree": 6, "disagree": 0}, "on_each_pair's_order": {"agree": 13, "disagree": 0, "too_close_to_tell": 2}, "mean_difference": 0.0267, "mean_absolute_difference_as_percent_of_the_mean_size": 2.8, "mean_absolute_difference_in_changes_between_members_as_percent_of_their_mean_size": 6.7}, "optB88-vdW against rev-vdW-DF2": {"on_each_member's_sign": {"agree": 6, "disagree": 0}, "on_each_pair's_order": {"agree": 13, "disagree": 0, "too_close_to_tell": 2}, "mean_difference": -0.00167, "mean_absolute_difference_as_percent_of_the_mean_size": 0.3, "mean_absolute_difference_in_changes_between_members_as_percent_of_their_mean_size": 1.0}, "BEEF-vdW against rev-vdW-DF2": {"on_each_member's_sign": {"agree": 6, "disagree": 0}, "on_each_pair's_order": {"agree": 11, "disagree": 0, "too_close_to_tell": 4}, "mean_difference": 0.0567, "mean_absolute_difference_as_percent_of_the_mean_size": 3.6, "mean_absolute_difference_in_changes_between_members_as_percent_of_their_mean_size": 6.3}}}]}